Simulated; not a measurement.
{"property": "segregation of a dopant, solute or vacancy to a planar fault", "host": "Ge", "host_structure": "hexagonal-diamond", "fault": "I3 (T2) stacking fault on (0 0 0 1)", "guest": "interstitial He, neutral", "series": ["Interstitials at the I3 (T2) stacking fault on (0 0 0 1) in hexagonal-diamond Ge"], "definition": "A segregation energy is that of the cell with the guest at a site, less that with it at the reference, 13.2 Å from the fault's middle. A negative one means that the fault binds the guest. The record is for this charge alone, which needn't be the stable one.", "method": "r²SCAN in VASP 6.6.1, with plane waves and PAW, in a fixed periodic cell of 192 sites, in which the faults lie 26 Å apart and the guest 13.9 Å from its images. The learned potential PET-MAD, which knows no charge, relaxed 16 starts, in the empty spheres and bonds near the fault and far from it. r²SCAN relaxed every atom from 7 starts, among them the potential's lowest forms, shaken and without symmetry. It took the PAW files Ge and He, and our own optimiser moved the atoms. Any Bader charges are critic2's, on VASP's grid, and any moments are within the PAW spheres. The plane waves had a cutoff of 520 eV, with Gaussian smearing of 0.01 eV, and energies are taken to zero width. The k-mesh was 2×2×1, shifted off Γ. Each final structure was run with and without spin, unless it had closed shells and a gap of over 0.4 eV, and the lower state kept. HSE06 and PBEsol repeated the main sites as single points on r²SCAN's structures, at 520 and 520 eV. The structures were scaled by 1.004 for PBEsol, which brings the pure host to that functional's own volume. HSE06 began from r²SCAN's spin, at the one k-point (¼, ¼, ¼) and with a coarser grid for the orbitals, and its energies add r²SCAN's change from those to its own mesh and grid. There is no spin–orbit coupling, and no vibration or temperature. Neighbours are listed out to 2.99 Å, or to 1.22 times the nearest one's distance if that is more. The clean fault's and the perfect crystal's values are from smaller cells, with their own meshes and cutoffs.", "known_errors": "No segregation energy has been checked against a measurement. Wider or longer cells moved ten guests' energies by 0.003 eV (3%) on average, and at most by 0.019. A search with about three times the starts, and harder shakes, changed one of 32 cases drawn at random by over 0.01 eV: an interstitial H, by 0.08. None of those guests had a lone pair. Any checks and tests that are quoted were made in another program, our DFT code, on like cells. On 33 cases in semiconductors, the two programs' segregation energies differed on average by 0.005 eV (2%) in r²SCAN and 0.004 (2%) in HSE06, and at most by 0.04 of 1.5 eV.", "segregation_energy_on_the_lowest_site_found_in_or_beside_the_fault_eV": {"r2SCAN": -0.006, "HSE06": -0.005, "PBEsol": -0.006}, "agreement": "Every method is within 0.01 of zero.", "sites": [{"height_ang": 0.0, "segregation_energy_eV": {"r2SCAN": -0.006, "HSE06": -0.005, "PBEsol": -0.006}, "r2SCAN": {"neighbours_ang": "5 Ge at 2.658, 1 Ge at 2.662, 6 Ge at 3.092", "bader_charge_e": -0.1, "gap_on_a_mesh_that_misses_the_band_edges_eV": 0.73}}, {"height_ang": -2.89, "segregation_energy_eV": {"r2SCAN": 0.287}, "r2SCAN": {"neighbours_ang": "4 Ge at 2.502, 1 Ge at 2.831, 2 Ge at 2.837, 3 Ge at 2.847", "bader_charge_e": -0.1, "gap_on_a_mesh_that_misses_the_band_edges_eV": 0.72}}, {"height_ang": -13.19, "role": "the reference", "stands_at_eV": 0.0, "r2SCAN": {"neighbours_ang": "6 Ge at 2.657, 6 Ge at 3.092", "bader_charge_e": -0.1, "gap_on_a_mesh_that_misses_the_band_edges_eV": 0.72}}], "relaxation_volume_at_the_reference_from_the_cell's_pressure_r2SCAN_ang3": 3.2, "clean_fault_r2SCAN": {"energy_mJ_per_m2": -93.2, "expansion_along_the_normal_ang": -0.052, "volume_for_each_site_ang3": 22.84}, "perfect_crystal_r2SCAN": {"space_group": "P6_3/mmc (194)", "unstrained_cell_to_which_the_indices_refer": {"a_ang": 4.0, "b_ang": 4.0, "c_ang": 6.608, "alpha": 90.0, "beta": 90.0, "gamma": 120.0}, "bulk_modulus_at_fixed_shape_and_sites_GPa": 74, "unstrained_gap_on_its_own_denser_mesh_eV": 0.1}, "structures_r2SCAN": {"about": "The atoms are those nearest the guest, in Å from it, with z along the fault's normal.", "cell_ang": [[11.999, -6.927, 0.0], [0.0, 13.855, 0.0], [0.0, 0.0, 26.379]], "at_a_height_of_0.0_ang": ["He 0.000 0.000 0.000", "Ge 2.030 -1.175 -1.246", "Ge 2.032 -1.175 1.246", "Ge -0.002 2.348 -1.246", "Ge -0.002 2.348 1.245", "Ge -2.036 -1.174 1.244", "Ge -2.039 -1.173 -1.247", "Ge -0.004 -2.307 -2.058", "Ge -0.002 -2.307 2.057", "Ge 1.996 1.153 -2.059", "Ge 1.996 1.153 2.058", "Ge -2.000 1.154 2.057", "Ge -2.000 1.155 -2.059"], "at_the_reference": ["He 0.000 0.000 0.000", "Ge 2.034 1.174 1.240", "Ge -2.032 1.176 -1.243", "Ge -2.034 1.174 1.242", "Ge 0.001 -2.347 -1.245", "Ge 0.002 -2.349 1.241", "Ge 2.034 1.175 -1.245", "Ge -0.001 2.307 2.055", "Ge -1.999 -1.156 2.057", "Ge 1.998 -1.154 2.057", "Ge -1.998 -1.153 -2.060", "Ge 1.999 -1.154 -2.060", "Ge 0.000 2.308 -2.060"]}, "run_times": ["r²SCAN relaxation of the perfect crystal, in VASP (4 atoms): 275 s on 16 vCPUs (AMD EPYC).", "r²SCAN relaxation of a fault, with single points of it and of the perfect crystal, in VASP (16 atoms): 257 s on 32 vCPUs (AMD EPYC).", "a search of a guest's sites and forms on the learned potential PET-MAD (192 atoms): 104 s on 16 vCPUs (AMD EPYC).", "r²SCAN runs of the wide cell without a guest, in VASP, 2 runs (192 atoms): 948 to 2,757 s each on 32 vCPUs (AMD EPYC).", "r²SCAN relaxation and single point of a guest at one site, in VASP, 7 runs (193 atoms): 2,075 to 6,162 s each on 32 vCPUs (AMD EPYC, Intel Xeon).", "HSE06 single points on r²SCAN's structures, in VASP, 2 runs (193 atoms): 3,508 to 4,445 s each on 32 vCPUs (AMD EPYC).", "PBEsol search for the perfect crystal's volume, in VASP (4 atoms): 21 s on 16 vCPUs (AMD EPYC).", "PBEsol single points on r²SCAN's structures, in VASP, 2 runs (193 atoms): 439 to 1,926 s each on 32 vCPUs (AMD EPYC)."]}